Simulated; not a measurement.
{"material": "I4/mmm Ca₄P₂O(101) on Fddd RuAl₂(001)", "family": "junctions of semiconductors and insulators", "design": {"substrate": "RuAl2", "film": "Ca4P2O", "fit": 1}, "method": "One abrupt interface between two stoichiometric slabs in vacuum, at 0 K, with the film strained to the substrate. Indices are on the axes of each space group's standard setting. Each crystal was relaxed beforehand in r²SCAN+rVV10 in VASP. The learned potential PET-MAD ranked its faces and endings, and with D3 chose the arrangement, and but for magnetic metals and some other magnets set the film's thinning and inner displacements and each slab's far face, which DFT holds as they are. r²SCAN+rVV10 in our DFT code (PAW, 480 eV, dipole correction) relaxed up to 6 Å on each side of the interface, and the same atoms of each slab alone, for up to three pairs of endings. The values are those of the pair with the highest work of separation less the cost of its two cuts, which is the potential's less what the bare slabs gain in DFT. Band edges are those of the unstrained bulk crystals in HSE06, plus any spin–orbit shift from r²SCAN in VASP, lined up by the atoms' potentials in each slab's middle, and followed to the interface along any field there.", "check_against_measurements": {"summary": "The valence offsets were compared with published measurements on 103 pairs, whatever face was measured, and the conduction offsets on 40, many of them derived from measured gaps. They were 0.91 and 0.93 eV off (root mean square). Half of the valence offsets were within 0.38 eV, but 19 missed by over 1 eV, and the worst by 3.9 eV. Sorted afterwards, those with a face that is said to be made neutral by a partly filled plane, or with a warning of a field, did no better than predicting no change, and those with a gap of over 6 eV were about 1.2 eV off. The work and the dipole are unchecked. About a fifth of the library was added after this comparison: most of its magnets, ordered alloys and semimetals, every crystal of over 24 atoms, and those with Pr, Nd or a noble gas.", "properties": {"valence offset": {"bar": "missed, with a mean error in a change of 0.92 eV, against a bar of 0.35 and 1.76 for predicting no change", "least_change_taken_as_resolved": "0.95 eV"}, "conduction offset": {"bar": "missed, with a mean error in a change of 0.70 eV, against a bar of 0.35 and 1.42 for predicting no change", "least_change_taken_as_resolved": "0.95 eV"}}}, "known_limit": "Our DFT code often warns that a k-mesh, which is shifted off Γ, lacks the crystal's symmetry. For 107 bulk crystals with that warning, the HSE06 gaps were within 0.1 eV of VASP's. Its effect on the slabs is untested.", "warnings": ["Nothing tests how far the two crystals would react in time, or whether this interface could be grown. Other faces, endings or oxygen contents can give very different values."], "caution": "Some of these results are doubtful; see the notes after them.", "substrate": {"formula": "RuAl2", "space_group": "Fddd", "lattice_lengths_A": [4.699, 7.963, 8.772], "face": "(001)", "cells_in_the_ending": 1, "outer_planes_before_relaxing": "RuAl₂, RuAl₂ at 2.2 Å", "on_the_relaxed_bare_face": "each element's outermost atom lies at a depth of 0.0 Å for Al and 0.1 Å for Ru", "hse06_gap_eV": 0.59, "r2scan_rvv10_gap_without_spin_orbit_coupling_eV": 0.18, "spin_orbit_coupling_included": true, "bare_ionisation_energy_eV": 4.37, "bare_electron_affinity_eV": 3.78}, "film": {"formula": "Ca4P2O", "space_group": "I4/mmm", "lattice_lengths_A": [4.483, 4.483, 15.008], "face": "(101)", "cells_in_the_ending": 1, "outer_planes_before_relaxing": "Ca, P at 0.8 Å, Ca at 1.4 Å, P at 2.0 Å", "on_the_relaxed_bare_face": "each element's outermost atom lies at a depth of 0.0 Å for Ca, 0.4 Å for P and 2.8 Å for O", "note": "The lattice lengths are the unstrained crystal's, and the bare levels the strained film's.", "hse06_gap_eV": 2.04, "r2scan_rvv10_gap_without_spin_orbit_coupling_eV": 1.58, "spin_orbit_coupling_included": false, "bare_ionisation_energy_eV": 3.74, "bare_electron_affinity_eV": 1.7}, "fit": "2 cells of Ca₄P₂O(101) on 4 of RuAl₂(001), with [010] along [110], in 74.8 Å² and 202 atoms; the film is strained by +4.2% and +2.2% in the plane and −1.1% along its normal", "values": {"valence_offset_eV": -1.7, "conduction_offset_eV": -0.26, "work_of_separation_J_per_m2": 1.5, "shortest_distance_across_A": 2.57, "interface_dipole_eV": -2.33, "alignment": "staggered (type II), with the lower conduction edge in Ca₄P₂O and the higher valence edge in RuAl₂"}, "standard_errors": {"valence_offset_eV": 0.2, "conduction_offset_eV": 0.2, "interface_dipole_eV": 0.2}, "definitions": {"valence_offset_eV": "The film's valence edge less the substrate's.", "conduction_offset_eV": "The film's conduction edge less the substrate's.", "work_of_separation_J_per_m2": "The energy to part the interface into two relaxed slabs, with the film still strained.", "shortest_distance_across_A": "The shortest distance between an atom of the substrate and one of the film.", "interface_dipole_eV": "How far joining raises the film's levels against the substrate's, from where a common vacuum level puts them.", "standard_errors": "Rough allowances for tied endings, a field in a slab, charge in r²SCAN's bands or a semimetal's gap on the k-mesh. They aren't statistical, and leave out the method's own error."}, "search": ["the learned potential PET-MAD, with D3's dispersion, relaxed 32 placings of 2 pairs of endings, and has a work of separation of 1.55 J/m² for this one", "RuAl₂ ends, before relaxing and in one cell of its face, in RuAl₂, RuAl₂ at 2.2 Å", "Ca₄P₂O ends, before relaxing and in one cell of its face, in Ca, P at 0.8 Å, Ca at 1.4 Å, P at 2.0 Å"], "other_endings": ["in the same DFT with Ca₄P₂O ending in CaO, Ca at 0.7 Å, P at 1.6 Å, Ca at 2.1 Å, which ranks 0.54 J/m² behind: valence offset −0.90 eV, conduction offset +0.55 eV, dipole −2.07 eV and work of separation 0.96 J/m², with a bare ionisation energy of 3.19 eV for Ca₄P₂O and O–Al nearest across (its joined cell's furthest atom, of Al, moved 0.64 Å; less sure, for next to no gap in the joined cell and states deep in a bare slab's gap)"], "bonding": "shortest distance across 2.57 Å (P–Al, the film's atom first); contacts within 1.17 times their covalent radii and 0.7 Å of both atoms' shortest: P–Al 2.7 per nm² at 2.57 Å, P–Ru 2.7 per nm² at 2.71–2.73 Å, Ca–Ru 5.3 per nm² at 2.88–3.23 Å, Ca–Al 10.7 per nm² at 3.08–3.45 Å", "structure": {"cell_A": [[4.623, 0.0, 0.0], [-0.308, 16.188, 0.0], [0.0, 0.0, 57.6]], "symbols": "Ru Al Al Ru Al Al Ru Al Al Ru Al Al Ru Al Al Ru Al Al Ru Al Al Ru Al Al Ru Al Al Ru Al Al Ru Al Al Ru Al Al Ru Al Al Ru Al Al Ru Al Al Ru Al Al Ru Al Al Ru Al Al Ru Al Al Ru Al Al Ru Al Al Ru Al Al Ru Al Al Ru Al Al Ru Al Al Ru Al Al Ru Al Al Ru Al Al Ru Al Al Ru Al Al Ru Al Al Ru Al Al Ru Al Al Ru Al Al Ru Al Al Ru Al Al Ru Al Al Ru Al Al Ru Al Al Ru Al Al Ru Al Al Ru Al Al Ru Al Al Ru Al Al Ca O Ca P Ca P Ca Ca O Ca P Ca P Ca Ca O Ca P Ca P Ca Ca O Ca P Ca P Ca Ca O Ca P Ca P Ca Ca O Ca P Ca P Ca Ca O Ca P Ca P Ca Ca O Ca P Ca P Ca Ca O Ca P Ca P Ca Ca O Ca P Ca P Ca", "substrate_atoms": 132, "positions_from_the_learned_potential_A": [[0.96, 10.11, 7.01], [3.33, 8.75, 6.81], [3.21, 11.48, 6.81], [4.47, 8.09, 9.15], [2.11, 9.42, 9.08], [-0.19, 10.81, 9.07], [2.16, 8.09, 11.31], [2.14, 10.8, 11.28], [4.41, 9.43, 11.28], [3.27, 10.12, 13.47], [0.91, 11.45, 13.47], [1.02, 8.79, 13.47], [0.96, 10.12, 15.66], [3.33, 8.79, 15.66], [3.22, 11.45, 15.66], [-0.15, 8.09, 17.86], [2.1, 9.43, 17.86], [-0.18, 10.81, 17.86], [2.16, 8.09, 20.05], [2.13, 10.81, 20.05], [4.41, 9.43, 20.05], [3.27, 10.12, 22.24], [0.91, 11.45, 22.24], [1.02, 8.79, 22.24], [0.96, 10.12, 24.41], [3.3, 8.8, 24.44], [3.22, 11.45, 24.43], [4.45, 8.08, 26.56], [2.09, 9.48, 26.66], [-0.17, 10.83, 26.63], [2.09, 8.07, 28.66], [2.1, 10.84, 29.08], [4.36, 9.4, 28.8], [3.2, 14.16, 7.01], [0.94, 12.8, 6.81], [0.82, 15.53, 6.81], [2.08, 12.14, 9.15], [4.34, 13.46, 9.08], [2.04, 14.86, 9.07], [4.39, 12.14, 11.31], [-0.25, 14.85, 11.28], [2.02, 13.47, 11.28], [0.89, 14.16, 13.47], [3.14, 15.5, 13.47], [3.25, 12.83, 13.47], [3.2, 14.16, 15.66], [0.94, 12.83, 15.66], [0.83, 15.5, 15.66], [2.08, 12.14, 17.86], [4.34, 13.47, 17.86], [2.06, 14.86, 17.86], [-0.23, 12.14, 20.05], [-0.25, 14.86, 20.05], [2.03, 13.47, 20.05], [0.89, 14.16, 22.24], [3.14, 15.5, 22.24], [3.25, 12.83, 22.24], [3.21, 14.15, 24.4], [0.95, 12.84, 24.45], [0.83, 15.5, 24.4], [2.1, 12.13, 26.6], [4.35, 13.5, 26.67], [2.08, 14.88, 26.55], [4.38, 12.12, 28.8], [-0.22, 14.9, 28.91], [2.08, 13.5, 28.73], [1.12, 2.02, 7.01], [3.49, 0.65, 6.81], [3.36, 3.39, 6.81], [4.31, 16.18, 9.15], [2.26, 1.32, 9.08], [-0.04, 2.72, 9.07], [2.0, 16.19, 11.31], [2.29, 2.71, 11.28], [4.57, 1.33, 11.28], [3.43, 2.02, 13.47], [1.06, 3.36, 13.47], [1.17, 0.69, 13.47], [1.12, 2.02, 15.66], [3.48, 0.69, 15.66], [3.37, 3.36, 15.66], [0.0, 0.0, 17.86], [2.26, 1.33, 17.86], [-0.02, 2.72, 17.86], [2.31, 0.0, 20.05], [2.29, 2.72, 20.05], [4.57, 1.33, 20.05], [3.43, 2.02, 22.24], [1.06, 3.36, 22.24], [1.17, 0.69, 22.24], [1.12, 2.03, 24.41], [3.48, 0.7, 24.45], [3.37, 3.36, 24.43], [-0.27, 16.18, 26.55], [2.27, 1.4, 26.67], [-0.03, 2.73, 26.63], [2.07, 16.16, 28.65], [2.27, 2.74, 29.1], [0.06, 1.3, 28.79], [3.35, 6.07, 7.01], [1.1, 4.7, 6.81], [0.98, 7.43, 6.81], [2.23, 4.04, 9.15], [4.49, 5.37, 9.08], [2.2, 6.77, 9.07], [4.54, 4.04, 11.31], [-0.1, 6.76, 11.28], [2.18, 5.38, 11.28], [1.04, 6.07, 13.47], [3.3, 7.4, 13.47], [3.41, 4.74, 13.47], [3.35, 6.07, 15.66], [1.09, 4.74, 15.66], [0.99, 7.4, 15.66], [2.23, 4.05, 17.86], [4.49, 5.38, 17.86], [2.21, 6.76, 17.86], [-0.08, 4.05, 20.05], [-0.1, 6.76, 20.05], [2.18, 5.38, 20.05], [1.04, 6.07, 22.24], [3.3, 7.4, 22.24], [3.41, 4.74, 22.24], [3.34, 6.06, 24.41], [1.08, 4.74, 24.45], [0.95, 7.41, 24.41], [2.22, 4.04, 26.61], [4.47, 5.41, 26.68], [2.19, 6.78, 26.55], [-0.07, 4.02, 28.81], [4.42, 6.81, 28.92], [2.17, 5.4, 28.72], [3.2, 15.57, 50.79], [0.9, 15.08, 50.72], [3.39, 5.01, 49.63], [3.48, 2.03, 49.21], [1.18, 0.29, 48.9], [3.23, 14.13, 48.14], [1.12, 3.2, 47.31], [3.49, 0.6, 46.65], [1.18, 0.58, 46.64], [0.91, 14.29, 45.92], [3.45, 3.36, 45.14], [1.16, 1.33, 44.54], [3.19, 15.49, 43.95], [1.1, 4.55, 43.16], [3.46, 1.99, 42.42], [1.15, 1.99, 42.42], [0.89, 15.62, 41.67], [3.42, 4.69, 40.89], [1.13, 2.65, 40.29], [3.47, 0.62, 39.7], [1.08, 5.88, 38.92], [3.43, 3.32, 38.17], [1.12, 3.32, 38.17], [1.17, 0.76, 37.42], [0.93, 14.11, 36.64], [1.11, 3.98, 36.05], [3.38, 1.98, 35.47], [3.12, 15.3, 34.78], [3.41, 4.7, 33.88], [1.1, 4.49, 33.84], [0.95, 2.12, 33.39], [0.6, 15.44, 32.77], [1.1, 5.11, 31.58], [3.55, 3.26, 31.22], [3.08, 0.38, 31.31], [1.05, 7.48, 50.79], [3.36, 6.98, 50.72], [0.92, 13.1, 49.63], [1.02, 10.13, 49.21], [3.34, 8.39, 48.9], [1.07, 6.04, 48.14], [3.28, 11.3, 47.31], [1.02, 8.69, 46.65], [3.33, 8.67, 46.64], [3.38, 6.2, 45.92], [0.98, 11.45, 45.14], [3.32, 9.42, 44.54], [1.03, 7.39, 43.95], [3.26, 12.65, 43.16], [0.99, 10.09, 42.42], [3.3, 10.09, 42.42], [3.35, 7.53, 41.67], [0.96, 12.78, 40.89], [3.29, 10.75, 40.29], [1.0, 8.72, 39.7], [3.23, 13.97, 38.92], [0.97, 11.41, 38.17], [3.28, 11.42, 38.17], [3.33, 8.85, 37.42], [3.4, 6.01, 36.64], [3.27, 12.07, 36.05], [1.03, 10.07, 35.47], [1.11, 7.18, 34.77], [0.94, 12.8, 33.88], [3.24, 12.56, 33.83], [3.48, 10.19, 33.42], [3.58, 7.34, 32.76], [3.27, 13.18, 31.57], [0.79, 11.34, 31.19], [1.4, 8.5, 31.32]], "relaxed_positions_A": [[0.96, 10.11, 7.01], [3.33, 8.75, 6.81], [3.21, 11.48, 6.81], [4.47, 8.09, 9.15], [2.11, 9.42, 9.08], [-0.19, 10.81, 9.07], [2.16, 8.09, 11.31], [2.14, 10.8, 11.28], [4.41, 9.43, 11.28], [3.27, 10.12, 13.47], [0.91, 11.45, 13.47], [1.02, 8.79, 13.47], [0.96, 10.12, 15.66], [3.33, 8.79, 15.66], [3.22, 11.45, 15.66], [-0.15, 8.09, 17.86], [2.1, 9.43, 17.86], [-0.18, 10.81, 17.86], [2.16, 8.09, 20.05], [2.13, 10.81, 20.05], [4.41, 9.43, 20.05], [3.27, 10.12, 22.24], [0.91, 11.45, 22.24], [1.02, 8.79, 22.24], [0.97, 10.12, 24.43], [3.3, 8.79, 24.46], [3.22, 11.45, 24.43], [4.47, 8.07, 26.59], [2.11, 9.48, 26.7], [-0.17, 10.82, 26.63], [2.11, 8.05, 28.73], [2.09, 10.81, 29.14], [4.37, 9.39, 28.78], [3.2, 14.16, 7.01], [0.94, 12.8, 6.81], [0.82, 15.53, 6.81], [2.08, 12.14, 9.15], [4.34, 13.46, 9.08], [2.04, 14.86, 9.07], [4.39, 12.14, 11.31], [-0.25, 14.85, 11.28], [2.02, 13.47, 11.28], [0.89, 14.16, 13.47], [3.14, 15.5, 13.47], [3.25, 12.83, 13.47], [3.2, 14.16, 15.66], [0.94, 12.83, 15.66], [0.83, 15.5, 15.66], [2.08, 12.14, 17.86], [4.34, 13.47, 17.86], [2.06, 14.86, 17.86], [-0.23, 12.14, 20.05], [-0.25, 14.86, 20.05], [2.03, 13.47, 20.05], [0.89, 14.16, 22.24], [3.14, 15.5, 22.24], [3.25, 12.83, 22.24], [3.2, 14.15, 24.43], [0.94, 12.83, 24.46], [0.82, 15.49, 24.41], [2.1, 12.11, 26.64], [4.35, 13.48, 26.68], [2.07, 14.87, 26.58], [4.39, 12.11, 28.86], [-0.24, 14.89, 28.91], [2.07, 13.47, 28.77], [1.12, 2.02, 7.01], [3.49, 0.65, 6.81], [3.36, 3.39, 6.81], [4.31, 16.18, 9.15], [2.26, 1.32, 9.08], [-0.04, 2.72, 9.07], [2.0, 16.19, 11.31], [2.29, 2.71, 11.28], [4.57, 1.33, 11.28], [3.43, 2.02, 13.47], [1.06, 3.36, 13.47], [1.17, 0.69, 13.47], [1.12, 2.02, 15.66], [3.48, 0.69, 15.66], [3.37, 3.36, 15.66], [0.0, 0.0, 17.86], [2.26, 1.33, 17.86], [-0.02, 2.72, 17.86], [2.31, 0.0, 20.05], [2.29, 2.72, 20.05], [4.57, 1.33, 20.05], [3.43, 2.02, 22.24], [1.06, 3.36, 22.24], [1.17, 0.69, 22.24], [1.12, 2.02, 24.43], [3.47, 0.7, 24.46], [3.36, 3.35, 24.43], [-0.29, 16.17, 26.59], [2.26, 1.39, 26.7], [-0.03, 2.73, 26.63], [2.06, 16.15, 28.73], [2.28, 2.72, 29.15], [0.04, 1.3, 28.78], [3.35, 6.07, 7.01], [1.1, 4.7, 6.81], [0.98, 7.43, 6.81], [2.23, 4.04, 9.15], [4.49, 5.37, 9.08], [2.2, 6.77, 9.07], [4.54, 4.04, 11.31], [-0.1, 6.76, 11.28], [2.18, 5.38, 11.28], [1.04, 6.07, 13.47], [3.3, 7.4, 13.47], [3.41, 4.74, 13.47], [3.35, 6.07, 15.66], [1.09, 4.74, 15.66], [0.99, 7.4, 15.66], [2.23, 4.05, 17.86], [4.49, 5.38, 17.86], [2.21, 6.76, 17.86], [-0.08, 4.05, 20.05], [-0.1, 6.76, 20.05], [2.18, 5.38, 20.05], [1.04, 6.07, 22.24], [3.3, 7.4, 22.24], [3.41, 4.74, 22.24], [3.35, 6.05, 24.43], [1.08, 4.73, 24.46], [0.96, 7.4, 24.41], [2.22, 4.02, 26.63], [4.47, 5.39, 26.69], [2.2, 6.78, 26.57], [-0.06, 4.01, 28.87], [4.45, 6.8, 28.92], [2.17, 5.37, 28.75], [3.2, 15.63, 50.88], [0.9, 15.13, 50.8], [3.39, 5.06, 49.72], [3.48, 2.09, 49.3], [1.18, 0.35, 48.99], [3.23, 14.19, 48.23], [1.12, 3.26, 47.4], [3.48, 0.66, 46.73], [1.17, 0.64, 46.73], [0.91, 14.35, 46.0], [3.44, 3.42, 45.22], [1.16, 1.39, 44.63], [3.18, 15.54, 44.03], [1.1, 4.61, 43.25], [3.46, 2.05, 42.5], [1.14, 2.05, 42.5], [0.88, 15.68, 41.76], [3.42, 4.74, 40.98], [1.13, 2.71, 40.38], [3.47, 0.68, 39.79], [1.07, 5.94, 39.0], [3.43, 3.38, 38.26], [1.12, 3.38, 38.26], [1.17, 0.82, 37.51], [0.93, 14.16, 36.73], [1.11, 4.04, 36.13], [3.4, 2.05, 35.55], [3.14, 15.35, 34.85], [3.42, 4.75, 33.96], [1.11, 4.56, 33.91], [1.01, 2.18, 33.48], [0.7, 15.51, 32.83], [1.15, 5.14, 31.64], [3.56, 3.33, 31.29], [3.24, 0.47, 31.43], [1.04, 7.54, 50.88], [3.36, 7.04, 50.8], [0.92, 13.16, 49.72], [1.02, 10.19, 49.3], [3.34, 8.45, 48.99], [1.07, 6.09, 48.23], [3.28, 11.35, 47.4], [1.02, 8.75, 46.73], [3.33, 8.73, 46.73], [3.37, 6.26, 46.0], [0.98, 11.51, 45.22], [3.31, 9.48, 44.63], [1.03, 7.45, 44.03], [3.26, 12.71, 43.25], [0.99, 10.14, 42.5], [3.3, 10.15, 42.5], [3.35, 7.58, 41.76], [0.95, 12.84, 40.98], [3.29, 10.81, 40.38], [1.0, 8.77, 39.79], [3.23, 14.03, 39.0], [0.96, 11.47, 38.26], [3.28, 11.47, 38.26], [3.32, 8.91, 37.51], [3.39, 6.07, 36.73], [3.26, 12.13, 36.13], [0.99, 10.13, 35.56], [1.08, 7.24, 34.84], [0.93, 12.85, 33.95], [3.23, 12.63, 33.91], [3.39, 10.27, 33.5], [3.45, 7.41, 32.83], [3.24, 13.22, 31.63], [0.82, 11.42, 31.29], [1.19, 8.58, 31.43]], "largest_force_eV_per_A": 0.019}, "notes_on_the_results": {"warnings": ["Alone, the slab of RuAl₂ carries a field, by which its bare levels were moved 0.13 eV.", "Alone, the slab of RuAl₂ has states deep in its gap, as a face that isn't fully reconstructed does. Its bare levels, the dipole and the work may therefore be far from a real surface's, and so may the line-up where the crystals hardly bond.", "In r²SCAN's narrower gaps the two crystals' bands overlap, so charge that passes between them may make the offsets too small."]}, "run_times": ["structure search with the learned potential PET-MAD and D3 (202 atoms): 346 s on 16 vCPUs (AMD EPYC).", "r²SCAN+rVV10 potentials and edges of a bulk crystal in our DFT code, 2 runs (6 to 7 atoms): 5 to 6 s each on 16 vCPUs (AMD EPYC).", "HSE06 band edges of a bulk crystal in our DFT code, 2 runs (6 to 7 atoms): 6 to 12 s each on 16 vCPUs (AMD EPYC, Intel Xeon).", "r²SCAN+rVV10 relaxation of a slab in our DFT code, 5 runs (70 to 202 atoms): 39 to 721 s each on 16 vCPUs (AMD EPYC).", "r²SCAN+rVV10 single point of a slab in our DFT code, 5 runs (70 to 202 atoms): 65 to 354 s each on 16 vCPUs (AMD EPYC)."]}